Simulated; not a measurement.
{"series": "Adsorption of the chlorosilanes on fluorinated bixbyite Y₂O₃(111), with 3.1 bridging F per nm²", "what_changes": "the number of Cl", "about": "These values are gathered from the members' own records, and the series may have further members that aren't given here. A pair of members is compared in the methods that have both. The methods disagree on it if two put it in opposite orders, each by more than any stated margin, and it's otherwise too close to tell if one is within that margin. Signs are counted likewise. A percentage is null where the mean size is within the margin. Agreement between methods doesn't show that they're right.", "quantities": [{"quantity": "adsorption energy, in eV", "methods_and_checks": ["Plane-wave PAW DFT, with one adsorbate in a periodic slab's cell. A learned potential proposed the poses, r²SCAN+rVV10 relaxed the best, and the other functionals took its lowest structure, which they relaxed again on metals and left as it was elsewhere, so another form may be lower in them. Each value is for the lowest structure found in which the adsorbate stays whole, counted from the clean slab and the free adsorbate, and is negative for binding. A member that reacted in every start, or in effect in its lowest structure, is missing. Reactions weren't searched for and no barrier was calculated, so a member with no remark on a lower product may be only metastable too. Members can also differ in their cell, as each one's coverage shows, and unlike surfaces in their slab's thickness and in how fully they're ended."], "members": [{"member": "SiH4", "note": "0.5 per nm²; Si bonded to the surface's O at 1.80 Å; its class is unchecked against measurements", "r²SCAN+rVV10": -0.67, "rev-vdW-DF2": -0.41, "RPBE-D3": -0.18, "HSE06-D3": -0.79, "ωB97M-V": -0.64}, {"member": "SiHCl3", "note": "0.5 per nm²; Si bonded to the surface's O at 1.64 Å; the search also met a lower product of a reaction, at -3.20 eV in r²SCAN+rVV10; its class is unchecked against measurements", "r²SCAN+rVV10": -2.0, "rev-vdW-DF2": -1.63, "RPBE-D3": -1.25, "HSE06-D3": -2.2, "ωB97M-V": -2.04}, {"member": "SiCl4", "note": "0.5 per nm²; Si bonded to the surface's O at 1.64 Å; the search also met a lower product of a reaction, at -3.27 eV in r²SCAN+rVV10; its class is unchecked against measurements", "r²SCAN+rVV10": -1.72, "rev-vdW-DF2": -1.36, "RPBE-D3": -0.99, "HSE06-D3": -1.93, "ωB97M-V": -1.79}], "agreement": {"margin": 0.05, "all methods": {"on_each_member's_sign": {"agree": 3, "disagree": 0}, "on_each_pair's_order": {"agree": 3, "disagree": 0}}, "rev-vdW-DF2 against r²SCAN+rVV10": {"on_each_member's_sign": {"agree": 3, "disagree": 0}, "on_each_pair's_order": {"agree": 3, "disagree": 0}, "mean_difference": 0.33, "mean_absolute_difference_as_percent_of_the_mean_size": 22.6, "mean_absolute_difference_in_changes_between_members_as_percent_of_their_mean_size": 8.3}, "RPBE-D3 against r²SCAN+rVV10": {"on_each_member's_sign": {"agree": 3, "disagree": 0}, "on_each_pair's_order": {"agree": 3, "disagree": 0}, "mean_difference": 0.657, "mean_absolute_difference_as_percent_of_the_mean_size": 44.9, "mean_absolute_difference_in_changes_between_members_as_percent_of_their_mean_size": 19.5}, "HSE06-D3 against r²SCAN+rVV10": {"on_each_member's_sign": {"agree": 3, "disagree": 0}, "on_each_pair's_order": {"agree": 3, "disagree": 0}, "mean_difference": -0.177, "mean_absolute_difference_as_percent_of_the_mean_size": 12.1, "mean_absolute_difference_in_changes_between_members_as_percent_of_their_mean_size": 6.8}, "ωB97M-V against r²SCAN+rVV10": {"on_each_member's_sign": {"agree": 3, "disagree": 0}, "on_each_pair's_order": {"agree": 3, "disagree": 0}, "mean_difference": -0.0267, "mean_absolute_difference_as_percent_of_the_mean_size": 3.2, "mean_absolute_difference_in_changes_between_members_as_percent_of_their_mean_size": 7.5}}}]}